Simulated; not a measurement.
{"material": "Pm-3n Nb₃Au(100) on P4/nmm WO₃(001)", "family": "metals on semiconductors and insulators", "design": {"substrate": "WO3", "film": "Nb3Au", "fit": 1}, "method": "One abrupt interface between two stoichiometric slabs in vacuum, at 0 K, with the film strained to the substrate. Indices are on the axes of each space group's standard setting. Each crystal was relaxed beforehand in r²SCAN+rVV10 in VASP. The learned potential PET-MAD ranked its faces and endings, and with D3 chose the arrangement, and but for magnetic metals and some other magnets set the film's thinning and inner displacements and each slab's far face, which DFT holds as they are. r²SCAN+rVV10 in our DFT code (PAW, 480 eV, dipole correction) relaxed up to 6 Å on each side of the interface, and the same atoms of each slab alone, for up to three pairs of endings. The values are those of the pair with the highest work of separation less the cost of its two cuts, which is the potential's less what the bare slabs gain in DFT. Band edges are those of the unstrained bulk crystals in HSE06, plus any spin–orbit shift from r²SCAN in VASP, lined up by the atoms' potentials in each slab's middle, and followed to the interface along any field there.", "check_against_measurements": {"summary": "The barriers were compared with published measurements on 249 pairs, whatever face was measured and with a pair's two barriers related by its measured gap, and were 0.45 eV off for electrons and 0.53 for holes (root mean square), with the largest misses on wide gaps. Their differences between two substrates under one metal beat predicting none, though for electrons only narrowly without the gaps of over 5 eV, but those between two metals on one substrate didn't: they were 0.44 eV off against 0.38, though 70% of those measured at 0.2 eV or more had the right sign. The works were compared with those of 62 pairs, mostly from liquid drops on ceramics or glass and then raised by 28% (the median by which the solid metals' calculated surface energies exceed their liquids' measured surface tensions), and were 0.76 J/m² too high on average, most of all on nitrides, SiC and diamond, and their differences were worse than predicting none (1.04 against 0.54 J/m²). The dipole is unchecked. Where two metals' barriers were calculated to differ by 0.65 eV or more, the measured difference was typically a third of that, so a ranking of metals is the calculation's, and may not hold in real contacts. The 25 electron barriers that were calculated at 0.6 eV or less, with 1.5 eV or more for holes, were 0.5 eV too low on average. About a fifth of the library was added after this comparison: most of its magnets, ordered alloys and semimetals, every crystal of over 24 atoms, and those with Pr, Nd or a noble gas. Eleven electron barriers with those metals, seven of them Cr's, were then 0.77 eV off, or 0.43 without Cr on BN, which was 2.2 eV too low. Three more were stopped unfinished.", "properties": {"electron barrier": {"bar": "missed, with an error in a change of substrate of 0.63 eV, against a bar of 0.40 and 1.31 for predicting no change", "least_change_taken_as_resolved": "0.65 eV"}, "hole barrier": {"bar": "missed, with an error in a change of substrate of 0.80 eV, against a bar of 0.40 and 1.71 for predicting no change", "least_change_taken_as_resolved": "0.8 eV"}}, "failed": {"a barrier's change between two metals on one substrate": "an error of 0.44 eV, against a bar of 0.40 and 0.38 for predicting no change", "work of separation": "an error in a change of 1.04 J/m², against a bar of 0.45 and 0.54 for predicting no change"}}, "known_limit": "Against measurements of liquid metals on crystals with a gap, this method's works of separation did worse than predicting no change. They are those of ideal, clean faces, and can be many times the measured ones, above all on diamond, SiC and nitrides.", "warnings": ["Nothing tests how far the two crystals would react in time, or whether this interface could be grown. Other faces, endings or oxygen contents can give very different values."], "caution": "Some of these results are doubtful; see the notes after them.", "substrate": {"formula": "WO3", "space_group": "P4/nmm", "lattice_lengths_A": [5.302, 5.302, 3.92], "face": "(001)", "cells_in_the_ending": 1, "outer_planes_before_relaxing": "O, WO₄ at 2.0 Å, W at 2.3 Å (the cut goes through a plane of O₂, and leaves it partly filled, with O)", "on_the_relaxed_bare_face": "each element's outermost atom lies at a depth of 0.0 Å for O and 1.7 Å for W", "hse06_gap_eV": 1.66, "r2scan_rvv10_gap_without_spin_orbit_coupling_eV": 0.94, "spin_orbit_coupling_included": true, "bare_ionisation_energy_eV": 8.55, "bare_electron_affinity_eV": 6.88}, "film": {"formula": "Nb3Au", "space_group": "Pm-3n", "lattice_lengths_A": [5.203, 5.203, 5.203], "face": "(100)", "cells_in_the_ending": 1, "outer_planes_before_relaxing": "Nb₂Au, Nb at 1.3 Å, Nb₂Au at 2.6 Å", "on_the_relaxed_bare_face": "each element's outermost atom lies at a depth of 0.0 Å for Au and 0.1 Å for Nb", "note": "The lattice lengths are the unstrained crystal's, and the bare levels the strained film's.", "bare_work_function_eV": 4.5}, "fit": "1 cell of Nb₃Au(100) on 1 of WO₃(001), with [001] along [100], in 28.1 Å² and 68 atoms; the film is strained by +1.9% and +1.9% in the plane and −1.1% along its normal", "values": {"electron_barrier_eV": -0.87, "hole_barrier_eV": 2.53, "work_of_separation_J_per_m2": 3.06, "shortest_distance_across_A": 2.09, "interface_dipole_eV": -1.52}, "standard_errors": {"electron_barrier_eV": 0.87, "hole_barrier_eV": 0.87, "interface_dipole_eV": 0.87}, "definitions": {"electron_barrier_eV": "The substrate's conduction edge less the Fermi level.", "hole_barrier_eV": "The Fermi level less the substrate's valence edge.", "work_of_separation_J_per_m2": "The energy to part the interface into two relaxed slabs, with the film still strained.", "shortest_distance_across_A": "The shortest distance between an atom of the substrate and one of the film.", "interface_dipole_eV": "How far joining raises the film's levels against the substrate's, from where a common vacuum level puts them.", "standard_errors": "Rough allowances for tied endings, a field in a slab, charge in r²SCAN's bands or a semimetal's gap on the k-mesh. They aren't statistical, and leave out the method's own error."}, "search": ["the learned potential PET-MAD, with D3's dispersion, relaxed 32 placings of 2 pairs of endings, and has a work of separation of 3.20 J/m² for this one", "WO₃ ends, before relaxing and in one cell of its face, in O, WO₄ at 2.0 Å, W at 2.3 Å (the cut goes through a plane of O₂, and leaves it partly filled, with O)", "Nb₃Au ends, before relaxing and in one cell of its face, in Nb₂Au, Nb at 1.3 Å, Nb₂Au at 2.6 Å"], "other_endings": ["in the same DFT with Nb₃Au ending in Nb, Nb₂Au at 1.3 Å, Nb at 2.6 Å, which ranks 0.28 J/m² behind: electron barrier −0.93 eV, hole barrier 2.60 eV, dipole −2.00 eV and work of separation 2.80 J/m², with a bare work function of 3.95 eV for Nb₃Au and Nb–O nearest across (its joined cell's furthest atom, of O, moved 0.56 Å; less sure, for charge in r²SCAN's own bands and a negative barrier)"], "bonding": "shortest distance across 2.09 Å (Nb–O, the film's atom first); contacts within 1.17 times their covalent radii and 0.7 Å of both atoms' shortest: Nb–O 17.8 per nm² at 2.09–2.18 Å, Au–W 3.6 per nm² at 3.05 Å", "structure": {"cell_A": [[5.302, 0.0, 0.0], [0.0, 5.302, 0.0], [0.0, 0.0, 50.4]], "symbols": "O W O O O O W O O W O O O O W O O W O O O O W O O W O O O O W O O W O O O O W O O W O O O O W O Nb Nb Nb Au Nb Nb Nb Au Nb Nb Nb Au Nb Nb Nb Au Nb Nb Nb Au", "substrate_atoms": 48, "positions_from_the_learned_potential_A": [[5.3, 2.65, 7.43], [0.01, 2.65, 9.12], [3.95, 1.3, 9.39], [1.35, 1.3, 9.39], [1.35, 4.01, 9.38], [3.94, 4.0, 9.38], [2.66, 0.0, 9.81], [5.3, 2.66, 11.44], [2.65, 5.3, 11.53], [0.0, 2.65, 13.19], [3.98, 1.33, 13.45], [1.33, 1.33, 13.45], [1.33, 3.98, 13.45], [3.98, 3.98, 13.45], [2.65, 0.0, 13.71], [0.0, 2.65, 15.36], [2.65, 0.0, 15.46], [0.0, 2.65, 17.11], [3.98, 1.33, 17.37], [1.33, 1.33, 17.37], [1.33, 3.98, 17.37], [3.98, 3.98, 17.37], [2.65, 0.0, 17.63], [0.0, 2.65, 19.28], [2.65, 0.0, 19.38], [0.0, 2.65, 21.04], [3.98, 1.33, 21.29], [1.33, 1.33, 21.29], [1.33, 3.98, 21.29], [3.98, 3.98, 21.29], [2.65, 0.0, 21.55], [0.0, 2.65, 23.2], [2.65, 0.0, 23.3], [0.0, 2.65, 24.96], [3.98, 1.33, 25.21], [1.33, 1.33, 25.21], [1.33, 3.98, 25.21], [3.98, 3.98, 25.21], [2.65, 0.02, 25.27], [0.0, 2.35, 27.25], [2.64, 0.14, 27.22], [5.28, 2.56, 28.97], [3.99, 1.23, 29.59], [1.35, 1.31, 29.59], [1.27, 3.95, 29.02], [3.91, 3.87, 29.0], [2.62, 5.17, 29.02], [2.64, 4.99, 31.1], [2.64, 3.78, 42.97], [1.35, 1.14, 41.78], [3.94, 1.14, 41.77], [5.29, 3.79, 41.95], [2.65, 3.79, 40.57], [5.29, 2.46, 39.32], [5.29, 5.13, 39.32], [2.64, 1.14, 39.26], [2.64, 3.79, 38.0], [1.31, 1.14, 36.71], [3.98, 1.14, 36.71], [5.29, 3.79, 36.71], [2.64, 3.78, 35.39], [5.29, 2.47, 34.19], [5.29, 5.15, 34.18], [2.64, 1.1, 34.19], [2.65, 3.66, 32.72], [1.29, 1.23, 31.71], [4.02, 1.21, 31.71], [5.3, 3.8, 31.7]], "relaxed_positions_A": [[5.3, 2.65, 7.43], [0.01, 2.65, 9.12], [3.95, 1.3, 9.39], [1.35, 1.3, 9.39], [1.35, 4.01, 9.38], [3.94, 4.0, 9.38], [2.66, 0.0, 9.81], [5.3, 2.66, 11.44], [2.65, 5.3, 11.53], [0.0, 2.65, 13.19], [3.98, 1.33, 13.45], [1.33, 1.33, 13.45], [1.33, 3.98, 13.45], [3.98, 3.98, 13.45], [2.65, 0.0, 13.71], [0.0, 2.65, 15.36], [2.65, 0.0, 15.46], [0.0, 2.65, 17.11], [3.98, 1.33, 17.37], [1.33, 1.33, 17.37], [1.33, 3.98, 17.37], [3.98, 3.98, 17.37], [2.65, 0.0, 17.63], [0.0, 2.65, 19.28], [2.65, 0.0, 19.38], [0.0, 2.65, 21.04], [3.98, 1.33, 21.29], [1.33, 1.33, 21.29], [1.33, 3.98, 21.29], [3.98, 3.98, 21.29], [2.65, 0.0, 21.55], [0.0, 2.65, 23.2], [2.65, 0.0, 23.3], [0.0, 2.65, 24.96], [3.98, 1.33, 25.21], [1.33, 1.33, 25.21], [1.33, 3.98, 25.21], [3.98, 3.98, 25.21], [2.65, 0.02, 25.32], [0.0, 2.4, 27.17], [2.64, 0.14, 27.22], [5.25, 2.62, 28.89], [4.06, 1.19, 29.49], [1.37, 1.41, 29.49], [1.16, 4.04, 28.96], [3.82, 3.81, 28.93], [2.6, 5.2, 29.05], [2.63, 4.89, 31.03], [2.64, 3.71, 42.96], [1.35, 1.07, 41.77], [3.94, 1.07, 41.77], [5.3, 3.72, 41.95], [2.65, 3.72, 40.56], [5.3, 2.39, 39.32], [5.3, 5.06, 39.32], [2.65, 1.07, 39.26], [2.64, 3.72, 37.99], [1.31, 1.07, 36.71], [3.98, 1.07, 36.71], [5.3, 3.72, 36.71], [2.64, 3.75, 35.39], [5.29, 2.4, 34.18], [5.3, 5.1, 34.19], [2.64, 1.1, 34.14], [2.63, 3.68, 32.74], [1.29, 1.2, 31.61], [4.03, 1.15, 31.63], [5.27, 3.75, 31.72]], "largest_force_eV_per_A": 0.05}, "notes_on_the_results": {"warnings": ["Alone, the slab of WO₃ carries a field, by which its bare levels were moved 0.13 eV.", "WO₃'s bare levels, and so the dipole, are those of its partly filled plane, and may be far from a real surface's. So may the line-up, where the crystals hardly bond.", "The Fermi level has reached r²SCAN's own conduction band, whose carriers hold it back, so the barriers are less sure. The edges are read just behind the relaxed atoms.", "A negative barrier's size isn't reliable, since the edges were corrected after the charge had settled, and the k-mesh misses the band's extremum. It means that there is little or no barrier, and that the other is about the gap."]}, "run_times": ["structure search with the learned potential PET-MAD and D3 (68 atoms): 177 s on 16 vCPUs (AMD EPYC).", "r²SCAN+rVV10 potentials and edges of a bulk crystal in our DFT code (8 atoms): 8 s on 16 vCPUs (Intel Xeon).", "HSE06 band edges of a bulk crystal in our DFT code (8 atoms): 5 s on 16 vCPUs (AMD EPYC).", "r²SCAN+rVV10 relaxation of a slab in our DFT code, 5 runs (20 to 68 atoms): 71 to 515 s each on 16 vCPUs (AMD EPYC, Intel Xeon).", "r²SCAN+rVV10 single point of a slab in our DFT code, 5 runs (20 to 68 atoms): 13 to 343 s each on 16 vCPUs (AMD EPYC, Intel Xeon)."]}